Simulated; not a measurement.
{"property": "segregation of a dopant, solute or vacancy to a planar fault", "host": "C", "host_structure": "diamond-cubic", "fault": "coherent twin boundary on (1 1 1)", "guest": "interstitial Li, at a charge of +1", "series": ["Interstitials at the coherent twin boundary on (1 1 1) in diamond-cubic C"], "definition": "A segregation energy is that of the cell with the guest at a site, less that with it at the reference, 8.0 Å from the fault's middle. A negative one means that the fault binds the guest. The cell has a uniform background of opposite charge, and no free carriers. The record is for this charge alone, which needn't be the stable one.", "method": "r²SCAN in our DFT code, with plane waves and PAW, in a fixed periodic cell of 432 sites, in which the faults lie 19 Å apart and the guest 8.7 Å from its images. The learned potential PET-MAD, which knows no charge, relaxed 25 starts, in the empty spheres and bonds near the fault and far from it. r²SCAN relaxed every atom from 14 starts, among them the potential's lowest forms, shaken and without symmetry. The plane waves faded out smoothly about a cutoff of 390 eV, with Gaussian smearing of 0.01 eV, and energies are taken to zero width. The k-mesh was 3×3×1, shifted off Γ. Our DFT code's search for lower electronic states ran on each final structure, and included magnetic ones. HSE06 and PBEsol repeated the main sites as single points on r²SCAN's structures, at 390 and 390 eV. The structures were scaled by 0.998 for PBEsol, which brings the pure host to that functional's own volume. There is no spin–orbit coupling, and no vibration or temperature. Neighbours are listed out to 1.88 Å, or to 1.22 times the nearest one's distance if that is more.", "known_errors": "No segregation energy has been checked against a measurement. Wider or longer cells moved ten guests' energies by 0.003 eV (3%) on average, and at most by 0.019. A search with about three times the starts, and harder shakes, changed one of 32 cases drawn at random by over 0.01 eV: an interstitial H, by 0.08. None of those guests had a lone pair.", "segregation_energy_on_the_lowest_site_found_in_the_fault's_own_layers_eV": {"r2SCAN": -0.969, "HSE06": -0.953, "PBEsol": -0.944}, "agreement": "The methods agree on the sign. They span 0.025, or 3% of their mean size.", "sites": [{"height_ang": 0.0, "segregation_energy_eV": {"r2SCAN": -0.969, "HSE06": -0.953, "PBEsol": -0.944}, "r2SCAN": {"neighbours_ang": "6 C at 1.718, 6 C at 1.983", "bader_charge_e": 0.82, "gap_on_a_mesh_that_misses_the_band_edges_eV": 3.33}}, {"height_ang": 1.81, "segregation_energy_eV": {"r2SCAN": -0.011}, "r2SCAN": {"neighbours_ang": "4 C at 1.627, 6 C at 1.835", "bader_charge_e": 0.8, "gap_on_a_mesh_that_misses_the_band_edges_eV": 3.28}}, {"height_ang": -2.32, "segregation_energy_eV": {"r2SCAN": -0.005}, "r2SCAN": {"neighbours_ang": "4 C at 1.628, 3 C at 1.831, 3 C at 1.837", "bader_charge_e": 0.8, "gap_on_a_mesh_that_misses_the_band_edges_eV": 3.26}}, {"height_ang": 3.87, "segregation_energy_eV": {"r2SCAN": -0.001}, "r2SCAN": {"neighbours_ang": "4 C at 1.626, 6 C at 1.834", "bader_charge_e": 0.8, "gap_on_a_mesh_that_misses_the_band_edges_eV": 3.22}}, {"height_ang": -4.38, "segregation_energy_eV": {"r2SCAN": 0.0}, "r2SCAN": {"neighbours_ang": "4 C at 1.626, 6 C at 1.834", "bader_charge_e": 0.8, "gap_on_a_mesh_that_misses_the_band_edges_eV": 3.21}}, {"height_ang": -7.98, "role": "the reference", "stands_at_eV": 0.0, "r2SCAN": {"neighbours_ang": "4 C at 1.626, 6 C at 1.834", "bader_charge_e": 0.8, "gap_on_a_mesh_that_misses_the_band_edges_eV": 3.18}}], "clean_fault_r2SCAN": {"energy_mJ_per_m2": 122, "expansion_along_the_normal_ang": 0.028, "volume_for_each_site_ang3": 5.65}, "perfect_crystal_r2SCAN": {"space_group": "Fd-3m (227)", "unstrained_cell_to_which_the_indices_refer": {"a_ang": 3.56, "b_ang": 3.56, "c_ang": 3.56, "alpha": 90.0, "beta": 90.0, "gamma": 90.0}, "bulk_modulus_at_fixed_shape_and_sites_GPa": 452, "unstrained_gap_eV": 4.36}, "structures_r2SCAN": {"about": "The atoms are those nearest the guest, in Å from it, with z along the fault's normal.", "cell_ang": [[7.551, -4.36, 0.0], [0.0, 8.72, 0.0], [0.0, 0.0, 37.051]], "at_a_height_of_0.0_ang": ["Li 0.000 0.000 0.000", "C 0.000 -1.514 -0.813", "C 0.000 -1.514 0.813", "C 1.311 0.757 -0.813", "C 1.311 0.757 0.813", "C -1.311 0.757 -0.813", "C -1.311 0.757 0.813", "C -1.281 -0.740 -1.320", "C -1.281 -0.740 1.320", "C 1.281 -0.740 -1.320", "C 1.281 -0.740 1.320", "C 0.000 1.480 -1.320", "C 0.000 1.480 1.320"], "at_the_reference": ["Li 0.000 0.000 0.000", "C 1.326 0.766 0.548", "C 0.000 -1.531 0.548", "C -1.326 0.766 0.548", "C 0.000 0.000 -1.627", "C 1.296 0.748 -1.057", "C 0.000 -1.496 -1.057", "C -1.296 0.748 -1.057", "C -1.295 -0.747 1.067", "C 1.295 -0.747 1.067", "C 0.000 1.495 1.067"]}, "notes_on_the_results": {"doubts": ["r²SCAN in VASP gave no result, as its run crashed, or ran out of time or memory."]}, "run_times": ["r²SCAN relaxation of the perfect crystal, in our DFT code (2 atoms): 6 s on 8 vCPUs (AMD EPYC).", "r²SCAN relaxation of a fault, with single points of it and of the perfect crystal, in our DFT code (36 atoms): 49 s on 16 vCPUs (AMD EPYC).", "a search of a guest's sites and forms on the learned potential PET-MAD (432 atoms): 424 s on 32 vCPUs (Intel Xeon).", "r²SCAN runs of the wide cell without a guest, in our DFT code, 2 runs (432 atoms): 44 to 302 s each on 16 vCPUs (AMD EPYC, AMD EPYC 9755).", "r²SCAN relaxation and single point of a guest at one site, in our DFT code, 14 runs (433 atoms): 403 to 1,905 s each on 16 vCPUs (AMD EPYC, Intel Xeon).", "HSE06 single points on r²SCAN's structures, in our DFT code (433 atoms): 4,553 s on 32 vCPUs (AMD EPYC 9755).", "PBEsol search for the perfect crystal's volume, in our DFT code (2 atoms): 3 s on 8 vCPUs (AMD EPYC).", "PBEsol single points on r²SCAN's structures, in our DFT code, 2 runs (433 atoms): 257 to 400 s each on 16 vCPUs (AMD EPYC 9755, Intel Xeon)."]}